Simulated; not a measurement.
{"formula": "Ba3InSb3", "space_group": "Pnma", "property": "band gap", "method": {"name": "HSE06, without phonons or spin–orbit coupling, but for the values that name the coupling", "program": "dft", "known_error": "In our tests on 27 semiconductors to which it gave under 1 eV, HSE06 missed the measured gap by 0.2 eV on average."}, "notes": ["The change that spin–orbit coupling makes to the gap is from HSE06 made self-consistent with it.", "In our tests on 16 gaps under 4 eV, HSE06 with the coupling was 0.2 eV narrower than measured on average, and it can be 1 eV narrower in an ionic crystal.", "The remaining notes are on the crystal's structure and ground state.", "The ground state's band edges weren't searched for again with spin–orbit coupling, so its gap with that may be too wide. The ground state's two gaps alone don't show whether spin–orbit coupling has inverted the bands."], "structure": {"cell": {"a": 14.439, "b": 4.921, "c": 15.364}, "sites": [["Ba", "4c", 0.069, 0.25, 0.1106], ["Ba", "4c", 0.2741, 0.25, 0.2863], ["Ba", "4c", 0.3578, 0.25, 0.9941], ["In", "4c", 0.0638, 0.25, 0.7021], ["Sb", "4c", 0.0376, 0.25, 0.3488], ["Sb", "4c", 0.102, 0.25, 0.8873], ["Sb", "4c", 0.2449, 0.25, 0.6197]], "relaxed_in": "r²SCAN+rVV10", "starting_structure": "a guess, made by putting other elements into another crystal's structure, and relaxing or resizing it with learned potentials"}, "values": {"band_gap_eV": 0.63, "gap_type": "direct", "valence_top_at": "Γ", "conduction_bottom_at": "Γ", "least_direct_gap_eV": 0.63, "band_gap_with_spin_orbit_eV": 0.44, "least_direct_gap_with_spin_orbit_eV": 0.44}, "ground_state": {"method": "r²SCAN+rVV10", "program": "dft", "energy_above_hull_meV_per_atom": 0, "band_gap_eV": 0.4, "band_gap_with_spin_orbit_eV": 0.26, "magnetic_order": "none"}, "run_times": {"this_property": ["HSE06 single point with band energies, 2 runs (28 atoms): 46 s (6 k-points, bands at 4 k-points) and 50 s (10 k-points, bands at 3 k-points) on 32 vCPUs (Intel Xeon).", "HSE06+SOC single point (28 atoms, 10 k-points): 6.2 min on 32 vCPUs (Intel Xeon).", "HSE06+SOC single point with band energies (28 atoms, 10 k-points, bands at 5 k-points): 19 min on 32 vCPUs (Intel Xeon).", "Together these used 14 vCPU-hours."]}}